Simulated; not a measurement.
{"material": "Im-3 IrSb₃(110) on Fm-3m Mg₂Si(110)", "family": "junctions of semiconductors and insulators", "design": {"substrate": "Mg2Si", "film": "IrSb3", "fit": 1}, "method": "One abrupt interface between two stoichiometric slabs in vacuum, at 0 K, with the film strained to the substrate. Indices are on the axes of each space group's standard setting. Each crystal was relaxed beforehand in r²SCAN+rVV10 in VASP. The learned potential PET-MAD ranked its faces and endings, and with D3 chose the arrangement, and but for magnetic metals and some other magnets set the film's thinning and inner displacements and each slab's far face, which DFT holds as they are. r²SCAN+rVV10 in our DFT code (PAW, 480 eV, dipole correction) relaxed up to 6 Å on each side of the interface, and the same atoms of each slab alone, for up to three pairs of endings. The values are those of the pair with the highest work of separation less the cost of its two cuts, which is the potential's less what the bare slabs gain in DFT. A further search with PET-MAD and D3 then tried IrSb₃(110) with further neutral cuts. Its best pair of endings was relaxed in the same way, with its next if that was within 0.5 J/m², unless the potential put them over 1.5 J/m² behind the first search's best. They're ranked against single points of the first search's leading pair on that build, whose relaxed bare substrate they use where they share it. In that ranking the cuts' costs are from the bare slabs' DFT energies. Any lead of under 0.4 J/m² then counts as a tie, as does one against a further pair that rests on the cost of a slab whose two faces are unlike. Band edges are those of the unstrained bulk crystals in HSE06, plus any spin–orbit shift, lined up by the atoms' potentials in each slab's middle, and followed to the interface along any field there. The spin–orbit shifts of IrSb₃ are from r²SCAN in VASP.", "check_against_measurements": {"summary": "The valence offsets were compared with published measurements on 103 pairs, whatever face was measured, and the conduction offsets on 40, many of them derived from measured gaps. They were 0.91 and 0.93 eV off (root mean square). Half of the valence offsets were within 0.38 eV, but 19 missed by over 1 eV, and the worst by 3.9 eV. Sorted afterwards, those with a face that is said to be made neutral by a partly filled plane, or with a warning of a field, did no better than predicting no change, and those with a gap of over 6 eV were about 1.2 eV off. The work and the dipole are unchecked. About a fifth of the library was added after this comparison: most of its magnets, ordered alloys and semimetals, every crystal of over 24 atoms, and those with Pr, Nd or a noble gas.", "properties": {"valence offset": {"bar": "missed, with a mean error in a change of 0.92 eV, against a bar of 0.35 and 1.76 for predicting no change", "least_change_taken_as_resolved": "0.95 eV"}, "conduction offset": {"bar": "missed, with a mean error in a change of 0.70 eV, against a bar of 0.35 and 1.42 for predicting no change", "least_change_taken_as_resolved": "0.95 eV"}}}, "known_limit": "Our DFT code often warns that a k-mesh, which is shifted off Γ, lacks the crystal's symmetry. For 107 bulk crystals with that warning, the HSE06 gaps were within 0.1 eV of VASP's. Its effect on the slabs is untested.", "warnings": ["Nothing tests how far the two crystals would react in time, or whether this interface could be grown. Other faces, endings or oxygen contents can give very different values."], "caution": "Some of these results are doubtful; see the notes after them.", "substrate": {"formula": "Mg2Si", "space_group": "Fm-3m", "lattice_lengths_A": [6.322, 6.322, 6.322], "face": "(110)", "cells_in_the_ending": 1, "outer_planes_before_relaxing": "Mg₂Si, Mg₂Si at 2.2 Å", "on_the_relaxed_bare_face": "each element's outermost atom lies at a depth of 0.0 Å for Si and 0.1 Å for Mg", "hse06_gap_eV": 0.54, "r2scan_rvv10_gap_without_spin_orbit_coupling_eV": 0.4, "spin_orbit_coupling_included": false, "bare_ionisation_energy_eV": 4.24, "bare_electron_affinity_eV": 3.7}, "film": {"formula": "IrSb3", "space_group": "Im-3", "lattice_lengths_A": [9.291, 9.291, 9.291], "face": "(110)", "cells_in_the_ending": 1, "outer_planes_before_relaxing": "Ir, Sb₃ at 1.1 Å, Sb₂ at 2.2 Å (the cut goes through a plane of Ir₂, and leaves it partly filled, with Ir)", "on_the_relaxed_bare_face": "each element's outermost atom lies at a depth of 0.0 Å for Ir and 0.6 Å for Sb", "note": "The lattice lengths are the unstrained crystal's, and the bare levels the strained film's.", "hse06_gap_eV": 0.7, "r2scan_rvv10_gap_without_spin_orbit_coupling_eV": 0.42, "spin_orbit_coupling_included": true, "bare_ionisation_energy_eV": null, "bare_electron_affinity_eV": null}, "fit": "1 cell of IrSb₃(110) on 2 of Mg₂Si(110), with [1-11] along [1-1-2], in 56.5 Å² and 124 atoms; the film is strained by −3.8% and −3.8% in the plane and +3.3% along its normal", "values": {"valence_offset_eV": 0.3, "conduction_offset_eV": 0.46, "work_of_separation_J_per_m2": null, "shortest_distance_across_A": 2.36, "interface_dipole_eV": null, "alignment": "staggered (type II), with the lower conduction edge in Mg₂Si and the higher valence edge in IrSb₃"}, "standard_errors": {"work_of_separation_J_per_m2": null, "valence_offset_eV": 0.06, "conduction_offset_eV": 0.06, "interface_dipole_eV": null, "shortest_distance_across_A": 0.11}, "definitions": {"valence_offset_eV": "The film's valence edge less the substrate's.", "conduction_offset_eV": "The film's conduction edge less the substrate's.", "work_of_separation_J_per_m2": "The energy to part the interface into two relaxed slabs, with the film still strained.", "shortest_distance_across_A": "The shortest distance between an atom of the substrate and one of the film.", "interface_dipole_eV": "How far joining raises the film's levels against the substrate's, from where a common vacuum level puts them.", "standard_errors": "Rough allowances for tied endings, a field in a slab, charge in r²SCAN's bands or a semimetal's gap on the k-mesh. They aren't statistical, and leave out the method's own error."}, "search": ["Mg₂Si ends, before relaxing and in one cell of its face, in Mg₂Si, Mg₂Si at 2.2 Å", "IrSb₃ ends, before relaxing and in one cell of its face, in Ir, Sb₃ at 1.1 Å, Sb₂ at 2.2 Å (the cut goes through a plane of Ir₂, and leaves it partly filled, with Ir)"], "other_endings": null, "bonding": "shortest distance across 2.36 Å (Ir–Si, the film's atom first); contacts within 1.17 times their covalent radii and 0.7 Å of both atoms' shortest: Ir–Si 1.8 per nm² at 2.36 Å, Sb–Si 3.5 per nm² at 2.67–2.78 Å, Ir–Mg 3.5 per nm² at 2.67–2.71 Å, Sb–Mg 8.8 per nm² at 2.82–3.25 Å", "structure": {"cell_A": [[4.47, 6.322, 0.0], [-4.47, 6.322, 0.0], [0.0, 0.0, 61.44]], "symbols": "Mg Mg Si Mg Mg Si Mg Mg Si Mg Mg Si Mg Mg Si Mg Mg Si Mg Mg Si Mg Mg Si Mg Mg Si Mg Mg Si Mg Mg Si Mg Mg Si Mg Mg Si Mg Mg Si Mg Mg Si Mg Mg Si Mg Mg Si Mg Mg Si Mg Mg Si Mg Mg Si Ir Sb Sb Sb Sb Sb Sb Ir Ir Sb Sb Sb Sb Sb Sb Ir Ir Sb Sb Sb Sb Sb Sb Ir Ir Sb Sb Sb Sb Sb Sb Ir Ir Sb Sb Sb Sb Sb Sb Ir Ir Sb Sb Sb Sb Sb Sb Ir Ir Sb Sb Sb Sb Sb Sb Ir Ir Sb Sb Sb Sb Sb Sb Ir", "substrate_atoms": 60, "positions_from_the_learned_potential_A": [[-0.0, 4.61, 6.88], [-0.0, 1.7, 6.87], [2.23, 3.16, 6.76], [-2.23, 7.93, 9.0], [2.24, 4.72, 9.0], [-4.47, 6.32, 8.98], [0.0, 4.74, 11.25], [0.0, 1.58, 11.25], [2.24, 3.16, 11.25], [-2.24, 7.9, 13.48], [2.24, 4.74, 13.48], [0.0, 0.0, 13.48], [-0.0, 4.74, 15.72], [0.0, 1.58, 15.72], [2.24, 3.16, 15.72], [-2.24, 7.9, 17.95], [2.24, 4.74, 17.95], [0.0, 0.0, 17.95], [0.0, 4.74, 20.19], [0.0, 1.58, 20.19], [2.24, 3.16, 20.19], [-2.2, 7.89, 22.41], [2.2, 4.74, 22.41], [4.46, 6.33, 22.39], [0.12, 4.66, 24.88], [-0.05, 1.61, 24.57], [-2.19, 9.47, 24.59], [-2.29, 7.93, 26.67], [2.44, 4.63, 27.37], [4.39, 6.39, 26.8], [-0.0, 10.93, 6.88], [-0.0, 8.03, 6.87], [2.23, 9.48, 6.76], [2.24, 7.93, 9.0], [-2.23, 4.72, 9.0], [0.0, 6.32, 8.98], [0.0, 11.06, 11.25], [-0.0, 7.9, 11.25], [2.24, 9.48, 11.25], [2.24, 7.9, 13.48], [-2.24, 4.74, 13.48], [0.0, 6.32, 13.48], [0.0, 11.06, 15.72], [-0.0, 7.9, 15.72], [2.24, 9.48, 15.72], [2.24, 7.9, 17.95], [-2.24, 4.74, 17.95], [0.0, 6.32, 17.95], [0.0, 11.06, 20.19], [-0.0, 7.9, 20.19], [2.24, 9.48, 20.19], [2.2, 7.9, 22.39], [-2.21, 4.76, 22.43], [0.01, 6.3, 22.44], [-0.09, 11.06, 24.57], [0.05, 7.85, 24.67], [2.19, 9.51, 24.58], [2.36, 8.22, 26.98], [-2.33, 4.99, 26.51], [0.04, 6.43, 27.02], [0.02, 10.69, 54.68], [-3.74, 6.69, 54.05], [-0.86, 6.25, 53.94], [2.09, 4.18, 53.93], [0.76, 9.62, 52.58], [-0.94, 3.52, 52.59], [2.12, 6.12, 51.79], [-0.11, 7.4, 51.63], [-0.14, 1.16, 51.66], [-2.33, 8.67, 51.63], [-1.01, 5.33, 50.41], [0.68, 11.66, 50.49], [2.11, 4.24, 49.54], [-0.91, 2.05, 49.3], [0.65, 8.37, 49.29], [-0.13, 4.28, 48.23], [-0.13, 10.6, 48.22], [0.66, 6.51, 47.15], [3.57, 6.52, 47.16], [-2.36, 4.32, 46.95], [0.72, 3.3, 45.94], [-0.97, 9.63, 45.94], [-2.36, 6.21, 44.89], [-0.13, 1.12, 44.83], [-0.13, 7.44, 44.83], [2.11, 8.68, 44.78], [3.49, 5.27, 43.72], [0.72, 5.26, 43.73], [-2.36, 4.25, 42.71], [-0.91, 8.37, 42.51], [0.65, 2.05, 42.51], [-0.13, 10.6, 41.44], [-0.13, 4.28, 41.44], [-3.81, 6.51, 40.37], [-0.9, 6.52, 40.37], [2.11, 4.32, 40.17], [0.72, 9.62, 39.16], [-0.97, 3.3, 39.15], [2.11, 6.21, 38.1], [-0.13, 7.44, 38.05], [-0.13, 1.12, 38.05], [-2.36, 8.68, 37.99], [-0.98, 5.27, 36.94], [0.72, 11.58, 36.94], [2.11, 4.25, 35.93], [-0.91, 2.05, 35.73], [0.65, 8.37, 35.72], [-0.13, 4.28, 34.66], [-0.13, 10.6, 34.66], [0.66, 6.52, 33.58], [3.56, 6.51, 33.59], [-2.36, 4.39, 33.41], [0.72, 3.25, 32.4], [-0.98, 9.58, 32.4], [-2.34, 6.3, 31.35], [-0.15, 1.09, 31.27], [-0.09, 7.45, 31.23], [2.13, 8.72, 31.29], [3.56, 5.15, 30.23], [0.7, 5.19, 30.21], [-2.49, 4.3, 29.24], [-0.36, 8.42, 28.74], [0.37, 1.85, 28.8], [-0.19, 4.26, 27.94]], "relaxed_positions_A": [[-0.0, 4.61, 6.88], [-0.0, 1.7, 6.87], [2.23, 3.16, 6.76], [-2.23, 7.93, 9.0], [2.24, 4.72, 9.0], [-4.47, 6.32, 8.98], [0.0, 4.74, 11.25], [0.0, 1.58, 11.25], [2.24, 3.16, 11.25], [-2.24, 7.9, 13.48], [2.24, 4.74, 13.48], [0.0, 0.0, 13.48], [0.0, 4.74, 15.72], [0.0, 1.58, 15.72], [2.24, 3.16, 15.72], [-2.24, 7.9, 17.95], [2.24, 4.74, 17.95], [0.0, 0.0, 17.95], [0.0, 4.74, 20.19], [0.0, 1.58, 20.19], [2.24, 3.16, 20.19], [-2.19, 7.89, 22.41], [2.21, 4.73, 22.41], [4.46, 6.33, 22.4], [0.1, 4.64, 24.93], [-0.05, 1.6, 24.57], [-2.18, 9.48, 24.6], [-2.32, 7.88, 26.63], [2.43, 4.56, 27.27], [4.4, 6.38, 26.83], [-0.0, 10.93, 6.88], [-0.0, 8.03, 6.87], [2.23, 9.48, 6.76], [2.24, 7.93, 9.0], [-2.23, 4.72, 9.0], [0.0, 6.32, 8.98], [0.0, 11.06, 11.25], [0.0, 7.9, 11.25], [2.24, 9.48, 11.25], [2.24, 7.9, 13.48], [-2.24, 4.74, 13.48], [0.0, 6.32, 13.48], [0.0, 11.06, 15.72], [0.0, 7.9, 15.72], [2.24, 9.48, 15.72], [2.24, 7.9, 17.95], [-2.24, 4.74, 17.95], [0.0, 6.32, 17.95], [0.0, 11.06, 20.19], [0.0, 7.9, 20.19], [2.24, 9.48, 20.19], [2.2, 7.89, 22.38], [-2.21, 4.75, 22.43], [0.01, 6.28, 22.46], [-0.06, 11.04, 24.57], [0.06, 7.86, 24.67], [2.2, 9.5, 24.58], [2.38, 8.18, 26.96], [-2.35, 4.91, 26.57], [0.01, 6.44, 27.05], [0.02, 10.7, 54.74], [-3.75, 6.71, 54.11], [-0.87, 6.27, 54.0], [2.09, 4.2, 53.99], [0.75, 9.64, 52.64], [-0.95, 3.54, 52.65], [2.12, 6.14, 51.85], [-0.12, 7.42, 51.68], [-0.15, 1.18, 51.72], [-2.34, 8.69, 51.69], [-1.02, 5.35, 50.46], [0.68, 11.67, 50.55], [2.1, 4.25, 49.59], [-0.92, 2.07, 49.35], [0.64, 8.39, 49.35], [-0.13, 4.3, 48.28], [-0.13, 10.62, 48.28], [0.66, 6.53, 47.21], [3.56, 6.54, 47.22], [-2.37, 4.34, 47.01], [0.72, 3.31, 46.0], [-0.98, 9.64, 45.99], [-2.37, 6.22, 44.95], [-0.14, 1.14, 44.89], [-0.13, 7.46, 44.89], [2.1, 8.7, 44.83], [3.48, 5.29, 43.78], [0.71, 5.28, 43.79], [-2.37, 4.27, 42.77], [-0.92, 8.39, 42.57], [0.64, 2.06, 42.56], [-0.13, 10.62, 41.5], [-0.13, 4.3, 41.5], [-3.81, 6.53, 40.43], [-0.91, 6.54, 40.43], [2.1, 4.34, 40.23], [0.72, 9.64, 39.21], [-0.98, 3.32, 39.21], [2.1, 6.22, 38.16], [-0.14, 7.46, 38.11], [-0.13, 1.14, 38.11], [-2.37, 8.7, 38.05], [-0.99, 5.29, 37.0], [0.71, 11.6, 37.0], [2.1, 4.27, 35.98], [-0.92, 2.07, 35.79], [0.64, 8.39, 35.78], [-0.13, 4.3, 34.71], [-0.13, 10.62, 34.71], [0.65, 6.53, 33.64], [3.54, 6.53, 33.65], [-2.37, 4.38, 33.46], [0.72, 3.28, 32.46], [-0.98, 9.63, 32.44], [-2.35, 6.32, 31.44], [-0.15, 1.12, 31.33], [-0.1, 7.48, 31.29], [2.12, 8.73, 31.32], [3.58, 5.2, 30.24], [0.67, 5.21, 30.25], [-2.45, 4.39, 29.34], [-0.51, 8.38, 28.8], [0.44, 1.89, 28.86], [-0.17, 4.27, 27.97]], "largest_force_eV_per_A": 0.054}, "notes_on_the_results": {"warnings": ["IrSb₃'s bare levels, and so the dipole, are those of its partly filled plane, and may be far from a real surface's. So may the line-up, where the crystals hardly bond.", "The joined cell has next to no gap in r²SCAN, so the offsets depend on how the states there are filled.", "The crystals have begun to react or mix, and the values include that. These atoms have lost at least half of their shortest bonds to their own crystal, and are bonded to the other: 1 Sb of IrSb₃ (from Sb to Si).", "Another arrangement ties with the reported one, so its values could have come first."], "why_null": "Values of work_of_separation_J_per_m2, other_endings, bare_ionisation_energy_eV, bare_electron_affinity_eV and interface_dipole_eV that aren't known to be sound are left out."}, "run_times": ["structure search with the learned potential PET-MAD and D3 (124 atoms): 197 s on 16 vCPUs (AMD EPYC).", "r²SCAN+rVV10 potentials and edges of a bulk crystal in our DFT code, 2 runs (3 to 16 atoms): 5 to 8 s each on 16 vCPUs (AMD EPYC).", "HSE06 band edges of a bulk crystal in our DFT code, 2 runs (3 to 16 atoms): 7 to 13 s each on 16 vCPUs (AMD EPYC).", "r²SCAN+rVV10 relaxation of a slab in our DFT code, 3 runs (60 to 124 atoms): 53 to 271 s each on 16 vCPUs (AMD EPYC, Intel Xeon).", "r²SCAN+rVV10 single point of a slab in our DFT code, 3 runs (60 to 124 atoms): 44 to 307 s each on 16 vCPUs (AMD EPYC, Intel Xeon).", "structure search with the learned potential PET-MAD and D3 (124 atoms): 170 s on 16 vCPUs (Intel Xeon).", "r²SCAN+rVV10 single point of a slab in our DFT code, 6 runs (64 to 124 atoms): 96 to 727 s each on 16 vCPUs (AMD EPYC, Intel Xeon).", "r²SCAN+rVV10 single point of a slab in our DFT code (60 atoms): 224 s on 8 vCPUs (Intel Xeon).", "potentials and band edges of a bulk crystal in our DFT code, in r²SCAN+rVV10, 2 runs (3 to 16 atoms): 7 to 45 s each on 16 vCPUs (Intel Xeon).", "r²SCAN+rVV10 relaxation of a slab in our DFT code, 2 runs (124 atoms): 163 to 170 s each on 16 vCPUs (AMD EPYC).", "r²SCAN+rVV10 relaxation of a slab in our DFT code, 2 runs (64 atoms): 181 to 213 s each on 8 vCPUs (AMD EPYC, Intel Xeon).", "energies of bare slabs, with their faces cut and relaxed, in the learned potential PET-MAD with D3, 2 runs (64 atoms): 35 to 36 s each on 4 vCPUs (Intel Xeon).", "HSE06 band edges of Mg₂Si, at listed points and over the zone, in our DFT code (3 atoms): 10 s on 16 vCPUs (Intel Xeon).", "HSE06 band edges of IrSb₃, at listed points and over the zone, in our DFT code (16 atoms): 13 s on 16 vCPUs (AMD EPYC)."]}